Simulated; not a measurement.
{"property": "nucleation of a metal on a surface: a small cluster, flat against heaped", "metal": "Ru", "atoms": 3, "substrate": "Mo(110)", "series": ["Ru clusters on Mo(110), by the number of atoms", "Clusters of 3 atoms on Mo(110), by the metal", "Clusters of 3 Ru atoms, by the substrate"], "slab": "The slab was cut from the bulk crystal, and its lowest 48 atoms are held. Its cell has 96 atoms.", "method": "Plane-wave PAW DFT, with a dipole correction, a 3×3 k-mesh and 0.15 eV of Gaussian smearing, from which the energies are extrapolated to none. r²SCAN+rVV10 (cutoff 450 eV) chose the structures. RPBE (420 eV) and PBEsol (420 eV) relaxed those again wherever they give a value, with no wider search. Each of these has its own lattice constant. In the DFT code each final energy had a search for lower electronic states with collinear spins, which doesn't try every magnetic order. There is no spin–orbit, zero-point or thermal term, and no vibrations were calculated. The free atom is in each method's lowest state, which needn't be the real atom's.", "search": "The learned potentials PET-MAD-S v1.6.0 and PET-OMat-S v1.0.0 (with D3) relaxed 200 random, grown and altered starts, and any that split or came within 4.3 Å of its periodic image was dropped. r²SCAN+rVV10 at 450 eV on a 2×2 k-mesh shifted off Γ began to relax 8 of their low structures, and went on with 3, of which 1 had the full settings. A potential also chose some of the relaxations' steps, but every structure here ends on DFT's own forces (at most 0.06 eV/Å, or 0.08 in the other relaxed methods).", "definitions": "A cluster is heaped if an atom sits on top of others, or stands over 1.2 Å above one and clearly further from the slab, so an upright one counts. Any other is called flat, and can be tilted, puckered or even three-dimensional. Either may be a saddle. One under which a bond of the slab has parted counts apart, as reacted. Reactions, alloying and defects weren't searched for. But for their difference, the energies are of the lower of flat and heaped, and a positive binding is a gain.", "known_errors": "This method missed our own marks against measurements. In r²SCAN+rVV10, dimers' binding on metals had a median error of 47% (0.09 eV; always guessing the measured median gives 34%), too strong in 6 of 14, with the right sign in 10 of 11 changes over 0.1 eV. Lone atoms' binding, nearly all on metals, had a median error of 26% (0.53 eV; always guessing the measured median gives 15%), too strong in 21 of 26, with the right sign in 48 of 62 changes over 0.1 eV. Whether the flat cluster of six is the lower gave the observed wetting in 50 of 59 pairs, and wrongly said 'wets' in 9 and 'does not wet' in 0, while guessing that metals alone are wetted gets 50. No nitride, silica or passivated face was among these. A search of twice the effort from another seed, on 25 random pairs of this sort, ended over 0.1 eV lower for 8 of 129 structures and as much higher for 1 (by at most 1.2 eV, or 11% of that one's binding against free atoms). It found 6 forms that the first hadn't, and missed 3. With a denser mesh (and a metal one layer thicker) or a wider sheet, the binding per atom of 12 clusters of four against free atoms moved by at most 0.09 eV (2%). Heaped less flat moved by at most 0.11 eV (10% of its mean size), but for one case whose new search missed the lowest heap, by 2.0 eV.", "energies_eV": {"binding per atom, against lone adatoms": {"r²SCAN+rVV10": 0.06, "RPBE": 0.02, "PBEsol": 0.09}, "binding of the last atom, against a lone adatom": {"r²SCAN+rVV10": 0.21, "RPBE": 0.14, "PBEsol": 0.24}, "energy per atom over the bulk metal": {"r²SCAN+rVV10": 0.4, "RPBE": 0.19, "PBEsol": 0.48}, "binding per atom, against free atoms": {"r²SCAN+rVV10": 6.27, "RPBE": 5.79, "PBEsol": 7.29}}, "agreement_on_the_sign": {"binding per atom, against lone adatoms": "too close to tell, as a value is within 0.04 eV of zero"}, "forms_not_found": {"heaped": "The potentials' search gave no heaped structure, so DFT tried none."}, "structures_in_r²SCAN+rVV10": {"surface_cell_ang": [[10.89, -7.7], [7.26, 10.27]], "flat": {"shape": "a line", "raised_atoms": 0, "distances_between_neighbours_ang": [2.83, 2.87], "each_atom's_nearest_in_the_slab_ang": ["Mo 2.36, Mo 2.44", "Mo 2.37, Mo 2.41", "Mo 2.35, Mo 2.47, Mo 2.70"], "heights_over_the_clean_slab's_highest_atom_but_H_ang": [1.85, 1.81, 1.85], "largest_move_of_a_slab_atom_but_H_ang": 0.11, "bader_charge_e": -1.63, "atoms'_Hirshfeld_moments_muB": [0.0, 0.0, 0.0], "moment_of_the_cell_muB": 0.0, "work_function_eV": 4.41, "binding_within_the_cluster_lifted_off_and_frozen_eV": 2.93, "binding_of_that_frozen_cluster_to_the_slab_eV": 15.87, "distance_to_its_periodic_image_ang": 9.3, "atoms_from_its_middle_ang": ["Ru -0.94 2.69 0.01", "Ru 0.00 -0.01 -0.03", "Ru 0.95 -2.68 0.01"], "nearest_slab_atoms_ang": ["Mo -0.06 -3.83 -1.77", "Mo -0.01 3.93 -1.77", "Mo -0.99 -1.29 -1.76", "Mo 0.92 1.38 -1.76", "Mo -1.88 1.29 -1.74", "Mo 1.81 -1.19 -1.75", "Mo 2.69 -3.75 -1.74", "Mo -2.74 3.84 -1.74"]}}, "lone_adatom": {"binding_against_the_free_atom_eV": {"r²SCAN+rVV10": 6.21, "RPBE": 5.77, "PBEsol": 7.2}, "in_r²SCAN+rVV10": {"each_atom's_nearest_in_the_slab_ang": ["Mo 2.36, Mo 2.36"], "heights_over_the_clean_slab's_highest_atom_but_H_ang": [1.79], "largest_move_of_a_slab_atom_but_H_ang": 0.07, "bader_charge_e": -0.61, "atoms'_Hirshfeld_moments_muB": [0.0], "moment_of_the_cell_muB": 0.0, "work_function_eV": 4.57}}, "free_atom's_unpaired_electrons": {"r²SCAN+rVV10": 4.0, "RPBE": 4.0, "PBEsol": 4.0}, "bulk_metal_cohesive_energy_eV": {"r²SCAN+rVV10": 6.67, "RPBE": 5.98, "PBEsol": 7.77}, "clean_slab_in_r²SCAN+rVV10": {"work_function_eV": 4.75}, "other_runs": "Those of the lone adatom, the clean slab and the other references are in this pair's record of two atoms, and each smaller cluster's in its own.", "run_times": ["search for a cluster's structures on the learned potential PET-MAD-S v1.6.0 (99 atoms): 529 s on 8 vCPUs (AMD EPYC).", "search for a cluster's structures on the learned potential PET-OMat-S v1.0.0 (99 atoms): 369 s on 8 vCPUs (AMD EPYC).", "r²SCAN+rVV10 points of a first look at a cluster (first steps chosen on PET-MAD-S v1.6.0, corrected to them), in the DFT code, 4 runs (99 atoms): 344 to 835 s each on 16 vCPUs (AMD EPYC).", "r²SCAN+rVV10 points of a first look at a cluster (first steps chosen on PET-OMat-S v1.0.0, corrected to them), in the DFT code, 4 runs (99 atoms): 388 to 639 s each on 16 vCPUs (AMD EPYC).", "r²SCAN+rVV10 points that relax a cluster (first steps chosen on PET-MAD-S v1.6.0, corrected to them), in the DFT code (99 atoms): 140 s on 8 vCPUs (AMD EPYC).", "r²SCAN+rVV10 points that relax a cluster (first steps chosen on PET-MAD-S v1.6.0, corrected to them), in the DFT code (99 atoms): 1,281 s on 16 vCPUs (AMD EPYC).", "r²SCAN+rVV10 points that relax a cluster (first steps chosen on PET-OMat-S v1.0.0, corrected to them), in the DFT code (99 atoms): 773 s on 16 vCPUs (AMD EPYC).", "r²SCAN+rVV10 points that relax a cluster, with the search for lower states (first steps chosen on PET-MAD-S v1.6.0, corrected to them), in the DFT code (99 atoms): 610 s on 32 vCPUs (AMD EPYC).", "RPBE points that relax a cluster, with the search for lower states (first steps chosen on PET-MAD-S v1.6.0, corrected to them), in the DFT code (99 atoms): 231 s on 32 vCPUs (AMD EPYC).", "PBEsol points that relax a cluster, with the search for lower states (first steps chosen on PET-MAD-S v1.6.0, corrected to them), in the DFT code (99 atoms): 367 s on 32 vCPUs (AMD EPYC).", "r²SCAN+rVV10 single points of a cluster lifted off its slab, with the search for lower states, in the DFT code (3 atoms): 1,710 s on 8 vCPUs (AMD EPYC)."]}